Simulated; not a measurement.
{"formula": "CaCu4In8", "space_group": "I4/mmm", "property": "orbital make-up of the electronic states", "method": {"name": "r²SCAN, with Löwdin's projections of the states", "program": "our DFT code", "known_error": "In our tests on 61 crystals, our DFT code and VASP agreed within 0.05 eV on a centre and 1 point on a share nine times in ten, but another choice of orbitals often changes a share by 10 to 60% of itself, and typically moves a centre by 0.1 eV, or by 0.3 for an early metal's d and 0.7 for a metal's p."}, "notes": ["Our DFT code projects the states on free atoms' orbitals, made orthogonal by Löwdin's method, and our own script averages over energy, so counts and shares are approximate.", "A shell's centre is the mean energy of the middle 80% of its filled states, over all its element's atoms, and its marks are the means around their 10% and 90% points. Its count includes its share of the bonds, so a formally empty shell has one too.", "Energies are from the Fermi level, and states are counted down to −12 eV, or −17 for In 5s and In 5p. A shell may have gaps between its marks, so its centre is a mean and needn't be a level. Weight in a distant band can pull a mark far out, and the centre too.", "Densities of states are of both spins, and are converged to about 5%, except beside narrow peaks and in dips. Those at the Fermi level are averaged over about 0.1 eV, so beside a steep edge they take in its tail.", "The rest of the states lies in shells that aren't named, such as most elements' outer s, or in no orbital, as between the atoms. Most metals' empty p shells aren't projected on, so their neighbours' counts and shares take in part of that weight.", "The empty d shell of Ca is projected on for the shares, and not for the counts.", "The d shell of Ca is wide enough to take in part of the neighbours' states, so its weight at the Fermi level can be too high.", "These states are calculated without spin–orbit coupling, which would split In 5p."], "values": {"filled_shells": {"Cu 3d": {"electrons_per_atom": 9.8, "centre_eV": -3.43, "lower_mark_eV": -4.2, "upper_mark_eV": -2.6}, "In 5s": {"electrons_per_atom": 1.2, "centre_eV": -5.83, "lower_mark_eV": -9.5, "upper_mark_eV": -1.2}, "In 5p": {"electrons_per_atom": 2.3, "centre_eV": -3.8, "lower_mark_eV": -8.1, "upper_mark_eV": -0.8}}, "states_at_the_fermi_level_per_eV_per_atom": 0.31, "mean_states_per_eV_per_atom_in_ranges_from_the_fermi_level": {"−1.5 to 0 eV": 0.32, "−0.3 to 0 eV": 0.3, "0 to 0.3 eV": 0.3, "0 to 1.5 eV": 0.35}, "shares_at_the_fermi_level_percent": {"In 5p": 49, "In 5s": 25, "Cu 3d": 9, "Ca 3d": 6, "the rest": 11}, "states_at_the_fermi_level_per_eV_per_atom_of_its_element": {"Ca 3d": 0.26, "Cu 3d": 0.088, "In 5s": 0.12, "In 5p": 0.25}}, "structure": {"cell": {"a": 9.611, "c": 5.648}, "sites": [["Ca", "2a", 0, 0, 0], ["Cu", "8f", 0.25, 0.25, 0.25], ["In", "8i", 0.3377, 0, 0], ["In", "8j", 0.2809, 0.5, 0]], "relaxed_in": "r²SCAN", "starting_structure": "a guess, made by putting other elements into another crystal's structure, and relaxing or resizing it with learned potentials"}, "ground_state": {"method": "r²SCAN", "program": "our DFT code", "energy_above_hull_meV_per_atom": 98, "magnetic_order": "none"}, "notes_on_the_results": {"notes": ["Within 1.5 eV of the Fermi level the density of states, per eV and atom and averaged over about 0.1 eV, is highest (0.46) at the upper end of that range. Within 1.5 eV of the Fermi level it is lowest (0.27) at −0.80 eV."]}, "run_times": {"this_property": ["Our DFT code, r²SCAN single point with density of states, 2 runs (13 atoms, 7×7×7 k-mesh, 14×14×14 k-mesh for the density of states): 53 s to 1.8 min each on 16 vCPUs (Intel Xeon).", "Of these, the runs added for the analysis of the shells (methods run: r²SCAN) used 29 vCPU-minutes.", "Of these, the runs added for the analysis of the Fermi level (methods run: r²SCAN) used 14 vCPU-minutes.", "A calculation may also rest on runs that weren't added for it."]}}